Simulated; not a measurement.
{"film": "amorphous In–Zn oxide (In:Zn = 1:2)", "defect": "one added Cl", "series": "Added Cl atoms in amorphous In–Zn oxide (In:Zn = 1:2), from site to site", "method": "Plane-wave PAW DFT in our DFT code, at the one k-point (¼, ¼, ¼) and at the film's own fixed lattice. r²SCAN found the structures, with the middle of a smooth cutoff at 330 eV in the searches and then at 540 eV. HSE06, DD-PBE0 and HISS are single points at those structures, at 510 eV. DD-PBE0 has 1/ε∞ = 0.249 of exact exchange, by the film's calculated ε∞, and HISS is a double range-separated hybrid. An even number of electrons was relaxed without spin, and then tested for a lower magnetic state in r²SCAN, but not in the hybrids. \"HSE06, relaxed\" is no single point, but has each structure converged again in HSE06. At each charge DFT relaxed starting structures about the site. Where a first round of those gave a form of the wanted sort, with an even number of electrons, a learned potential proposed more. The lowest form of that sort was taken, which needn't be the lowest in the cell. Where hops were searched, it then settled, step by step, into any lower minimum that it reaches with its charge kept, either over less than 0.2 eV or, if that minimum is no hop away, by a way no higher than its lowest hop. The film wasn't annealed about it. Only the ion Cl⁻ was searched, between the film's atoms or in the place of an O that it pushes out. The first starts lay within about 3.5 Å of the chosen O, and were followed wherever they relaxed to. A hop moves the defect by over 1.5 Å, or changes which anions are bonded to each other. It keeps its charge all the way, and in r²SCAN has a barrier back of at least 0.15 eV. Ways on which the charge leaves for a band weren't aimed at, and don't count. A move of under 2.5 Å counts only if the ion both loses a metal and gains one. Changing places with an O was hardly searched. A hop may only cross the void that it's in, and leaving that can take several times as much, so the lowest doesn't show how mobile it is. A hop's barrier is r²SCAN's highest saddle over the start, with no zero-point energy or correction for images. Where it has several, those within 0.1 eV of that one were tested too, and some lower ones, as where its prefactor is large. Its rate adds the waiting time over any of them that lengthens the wait by a quarter or more in some method. An untested one may still be the slowest. A rate is along that one way, and counts no time in any minimum but the start. A hop's end may fall further. A single hop may be undone, so these aren't the activation energies of diffusion. Climbing-image nudged elastic bands (NEBs) ran towards the likeliest neighbouring minima. A saddle was sought at each hump, and any that converged was relaxed down both sides, until saddles, or NEBs with no hump, joined the two ends, or a few rounds had run. The lowest hops found are given, with each sort of end in turn. Rates are from harmonic transition-state theory with quantum modes and no thermal expansion, times Skodje and Truhlar's tunnelling factor for a parabolic barrier. A prefactor is one saddle's rate divided by exp(−barrier/kT), so it includes the zero-point energy, which the barrier leaves out. Every method's rate has r²SCAN's prefactor, in which any other mode within 15 cm⁻¹ of zero counts as 15. The modes are the whole cell's, at the lower cutoff. Structures and charges are r²SCAN's. A way that was still unjoined after a few rounds of NEBs was dropped, unless those put it under every joined hop, in which case more were run. In, Ga and Zn count as bonded to O, F or N within 2.65, 2.35 and 2.5 Å, and to Cl within 0.35 more. Two anions are bonded within 2.1 Å, or 2.3 with Cl. A metal's count of O leaves out an added O₂. Its bond to O is broken or made if it passes that length by 0.15 Å on both sides.", "film's_making": "The film is modelled by 7 cubic, periodic and stoichiometric cells of 156 atoms, with no surface and no hydrogen of their own. A learned potential cooled each from a melt, at 10 K/ps from 1,900 to 700 K, at no pressure. 1 more of this film's cells was dropped for beginning to crystallise. r²SCAN relaxed the cells to zero pressure, though a cube keeps a shear stress of about 1 GPa, and aged them: it put a vacancy (neutral, and +2) or a proton at each O, or a hydride beside each metal atom, relaxed, undid that and relaxed again, and kept any form that was over 0.04 eV lower with no O–O or metal–metal bond. A wider search can still find lower ones. A sputtered or ALD film isn't made so, and its structure may differ.", "known_errors": "At 14 sites of seven such defects in two compositions, r²SCAN's search was repeated with about twice the starts and paths. Two, of F and Cl in an O's place, found lower starts and hadn't ended. Of the others' 14 lowest barriers, eight stayed within 0.05 eV, and six fell, by 3 to 23%, so a lower hop is often missed. Converged again in cells four times as large, in r²SCAN at the lower cutoff, 13 barriers moved by 0.06 eV (root mean square; 4% of their mean), and one of them by about 20%. Another, which moves 26 atoms, didn't converge there. At the same structures, 94 r²SCAN barriers, none of them O₂'s, differed in VASP by 0.05 eV (root mean square; 4% of their mean), and the oxide ion's by 9%. Against the RPA at the same structures, 131 barriers of F, Cl, N₂ and the oxide ion differed by 8% in r²SCAN, 4% in HSE06, 5% in DD-PBE0 and 14% in HISS (root mean squares, over their mean of 1.3 eV). These defects' prefactors weren't tested, and nor was the harmonic approximation.", "lab_check": "We know of no measured barrier or rate that is surely this defect's, so these values are unchecked.", "cell": {"atoms": "In24 Zn48 O84", "side_Å": 12.48, "film's_density_g/cm³": 6.17}, "site": "cell 4, site 146, an O that was chosen at random, apart from its cell's others", "charges": [{"charge": "−1", "start": {"it_is": "a chloride ion", "its_anions": [{"atom": "Cl", "its_metals_(and_how_many_O_each_has)": "Zn at 2.60 Å (4 O), In at 2.64 Å (4 O), Zn at 2.69 Å (4 O), Zn at 2.77 Å (4 O)", "Bader_charge_e": -0.68}]}, "search": "21 relaxations at neighbouring places, 25 NEBs and 21 saddles, some of which may be the same", "hops": [{"hop": "Cl moves to another place", "its_move_Å": 2.33, "its_metals": {"kept": "Zn", "lost": "InZn2", "gained": "InZn"}, "saddles_on_the_way": 3, "film's_change": {"furthest_move": "Cl by 2.33 Å", "move_over_0.5_Å": "1 Cl, 9 O, 3 Zn and 2 In", "bonds_broken": "6 In–O and 2 Zn–O", "bonds_made": "7 In–O and 3 Zn–O"}, "saddle": {"its_unstable_mode_moves_most": "O", "its_anions": [{"atom": "Cl", "its_metals_(and_how_many_O_each_has)": "Zn at 2.54 Å (4 O), In at 2.61 Å (4 O), Zn at 2.65 Å (4 O)", "Bader_charge_e": -0.67}], "moving_O's_metals": "Zn at 1.87 Å (4 O), Zn at 1.88 Å (4 O), Zn at 1.91 Å (4 O)", "atoms_within_3.5_Å_of_the_moving_O_xyz": "O 0.00 0.00 0.00; Zn -1.72 -0.71 0.21; Zn 1.39 1.24 0.28; Zn 0.80 -1.73 -0.14; O -0.92 -2.55 0.25; O 1.36 0.87 2.27; In -0.67 0.47 2.90; O 1.33 2.59 -1.10; O -2.34 -0.36 2.04; O 2.45 -1.72 -1.06; O 3.23 0.87 -0.44; Cl -1.81 2.18 -2.04", "imaginary_wavenumber_cm⁻¹": 83}, "end": {"it_is": "a chloride ion", "its_anions": [{"atom": "Cl", "its_metals_(and_how_many_O_each_has)": "Zn at 2.42 Å (3 O), In at 2.51 Å (5 O), Zn at 2.63 Å (4 O)", "Bader_charge_e": -0.67}]}, "end_over_the_start_eV": {"r²SCAN": 0.55, "HSE06": 0.47, "DD-PBE0": 0.48, "HISS": 0.38, "HSE06, relaxed": 0.47}, "barrier_eV": {"r²SCAN": 0.91, "HSE06": 0.95, "DD-PBE0": 0.95, "HISS": 0.98, "HSE06, relaxed": 0.95}, "barrier's_range_across_methods": {"eV": 0.07, "percent_of_their_mean": 8}, "zero-point_change_eV": 0.0, "other_saddles_that_slow_it": [{"over_r²SCAN's_highest_eV": {"r²SCAN": -0.02, "HSE06": -0.05, "DD-PBE0": -0.05, "HISS": -0.11}, "imaginary_wavenumber_cm⁻¹": 52, "zero-point_change_eV": 0.01, "prefactor_THz": {"100 °C": 2.3, "250 °C": 2.5, "400 °C": 2.6}}, {"over_r²SCAN's_highest_eV": {"r²SCAN": -0.05, "HSE06": -0.16, "DD-PBE0": -0.16, "HISS": -0.27}, "imaginary_wavenumber_cm⁻¹": 77, "zero-point_change_eV": 0.02, "prefactor_THz": {"100 °C": 0.62, "250 °C": 0.71, "400 °C": 0.75}}], "rates": {"100 °C": {"prefactor_THz": 5.7, "log10_of_the_rate_per_second": {"r²SCAN": -0.1, "HSE06": -0.3, "DD-PBE0": -0.3, "HISS": -0.5, "HSE06, relaxed": -0.2}, "range_in_decades": 0.4}, "250 °C": {"prefactor_THz": 5.9, "log10_of_the_rate_per_second": {"r²SCAN": 3.3, "HSE06": 3.3, "DD-PBE0": 3.3, "HISS": 3.2, "HSE06, relaxed": 3.3}, "range_in_decades": 0.1}, "400 °C": {"prefactor_THz": 6.0, "log10_of_the_rate_per_second": {"r²SCAN": 5.2, "HSE06": 5.3, "DD-PBE0": 5.2, "HISS": 5.3, "HSE06, relaxed": 5.3}, "range_in_decades": 0.1}}, "notes": ["Its rates count the other saddles given too, while the barrier and the prefactor beside them are those of r²SCAN's highest alone. A height over it is from single points at both saddles, as the search left them, with spin tested only at a narrow gap. Relaxed HSE06 takes HSE06's.", "Much of the cell rearranges on the way, so its barrier and prefactor may depend strongly on the cell's size."]}, {"hop": "Cl moves to another place", "its_move_Å": 2.66, "its_metals": {"kept": "Zn", "lost": "InZn2", "gained": "InZn2"}, "saddles_on_the_way": 1, "film's_change": {"furthest_move": "Cl by 2.66 Å", "move_over_0.5_Å": "1 Cl, 2 O and 3 Zn", "bonds_broken": "2 In–O and 3 Zn–O", "bonds_made": "2 In–O and 1 Zn–O"}, "saddle": {"its_unstable_mode_moves_most": "Cl", "its_anions": [{"atom": "Cl", "its_metals_(and_how_many_O_each_has)": "Zn at 2.27 Å (3 O), Zn at 2.72 Å (4 O), Zn at 2.83 Å (4 O)", "Bader_charge_e": -0.69}], "atoms_within_3.5_Å_of_the_moving_Cl_xyz": "Cl 0.00 0.00 0.00; Zn -2.10 -0.65 -0.59; O -2.48 0.72 0.79; Zn 2.41 -1.18 0.44; O 1.20 -2.40 -0.56; O 2.65 0.48 -0.56; Zn -0.36 -2.74 0.62; O 0.49 2.46 1.36; Zn -1.35 2.42 0.73; Zn 1.65 1.02 -2.16; In 2.29 2.36 0.32; O 0.74 -0.25 -3.23; O -2.13 -2.57 -0.15; O 1.14 2.80 -1.49", "imaginary_wavenumber_cm⁻¹": 81}, "end": {"it_is": "a chloride ion", "its_anions": [{"atom": "Cl", "its_metals_(and_how_many_O_each_has)": "Zn at 2.47 Å (4 O), Zn at 2.50 Å (3 O), Zn at 2.51 Å (4 O), In at 2.83 Å (5 O)", "Bader_charge_e": -0.67}]}, "end_over_the_start_eV": {"r²SCAN": 0.67, "HSE06": 0.54, "DD-PBE0": 0.54, "HISS": 0.5, "HSE06, relaxed": 0.53}, "barrier_eV": {"r²SCAN": 0.95, "HSE06": 0.86, "DD-PBE0": 0.87, "HISS": 0.85, "HSE06, relaxed": 0.86}, "barrier's_range_across_methods": {"eV": 0.1, "percent_of_their_mean": 11}, "zero-point_change_eV": 0.01, "rates": {"100 °C": {"prefactor_THz": 2.2, "log10_of_the_rate_per_second": {"r²SCAN": -0.4, "HSE06": 0.7, "DD-PBE0": 0.6, "HISS": 0.9, "HSE06, relaxed": 0.7}, "range_in_decades": 1.3}, "250 °C": {"prefactor_THz": 2.3, "log10_of_the_rate_per_second": {"r²SCAN": 3.3, "HSE06": 4.0, "DD-PBE0": 4.0, "HISS": 4.2, "HSE06, relaxed": 4.1}, "range_in_decades": 0.9}, "400 °C": {"prefactor_THz": 2.4, "log10_of_the_rate_per_second": {"r²SCAN": 5.3, "HSE06": 5.9, "DD-PBE0": 5.9, "HISS": 6.0, "HSE06, relaxed": 5.9}, "range_in_decades": 0.7}}}], "barriers_of_the_other_hops_that_were_found,_in_r²SCAN_at_the_lower_cutoff_eV": [2.54, 2.62]}], "note_on_the_runs": "A run of rough relaxations has up to four, with the time of all and the steps of the longest.", "run_times": ["rough r²SCAN relaxations of a search, in our DFT code, 6 runs (157 atoms): 316 to 1,475 s each on 4 vCPUs (AMD EPYC, AMD EPYC 9755, Intel Xeon).", "rough r²SCAN bands, with their saddles and descents, in our DFT code, 25 runs (157 atoms): 210 to 6,451 s each on 4 vCPUs (AMD EPYC, Intel Xeon).", "r²SCAN saddle search and single point, in our DFT code, 2 runs (157 atoms): 265 to 294 s each on 8 vCPUs (AMD EPYC 9755).", "single points in HSE06, DD-PBE0, HISS, with the search for lower states, in our DFT code, 4 runs (157 atoms): 41 to 53 s each on one H100.", "HSE06 saddle search and single point, in our DFT code, 2 runs (157 atoms): 26 to 29 s each on one H100.", "r²SCAN relaxation and single point, in our DFT code, 2 runs (157 atoms): 219 to 291 s each on 8 vCPUs (AMD EPYC 9755, Intel Xeon).", "HSE06 relaxation and single point, in our DFT code, 2 runs (157 atoms): 21 to 28 s each on one H100.", "the whole cell's rough r²SCAN force constants, by finite differences, in our DFT code, 5 runs (157 atoms): 145 to 219 s each on one H100.", "single points in r²SCAN, HSE06, DD-PBE0, HISS, with the search for lower states, in our DFT code, 3 runs (157 atoms): 39 to 74 s each on one H100."]}